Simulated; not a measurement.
{"formula": "Sr4HfZr3O12", "space_group": "P-1", "property": "infrared spectrum", "method": {"name": "r²SCAN, from the harmonic vibrations at Γ and the Born charges", "program": "dft", "known_error": "In our tests of r²SCAN on 200 measured infrared and Raman lines of 41 crystals, half of the frequencies were within 1.6% and nine in ten within 7%, soft ones worst, but no intensity was compared with a measurement."}, "notes": ["By symmetry, the optical modes are 24Ag, seen in Raman spectra alone; and 33Au, seen in infrared spectra alone.", "Only a few kinds of bond are examined in naming a mode's motion, so it may also stretch others.", "The lines are at their harmonic, transverse frequencies. Stability away from Γ wasn't calculated. Intensities are areas, averaged over directions and for a mole of the formula as it's written. A relative one has the largest as 100, and is null where symmetry forbids the line. Only the main shares of the kinetic energy are given.", "The values leave out spin–orbit coupling.", "The remaining notes are on the crystal's structure and ground state.", "The gap in r²SCAN is typically 20 to 30% too narrow, by our tests."], "caution": "Some of these results are doubtful; see the notes after them.", "values": {"infrared_active_lines": 33, "strongest_line_cm-1": 505, "its_intensity_km_per_mol": 2482, "total_intensity_km_per_mol": 24704, "highest_polar_longitudinal_frequency_cm-1": 708, "lines": [{"frequency_cm-1": 94, "symmetry": "Au", "relative_intensity": 4, "raman_active": false, "kinetic_energy": "Sr 79%"}, {"frequency_cm-1": 95, "symmetry": "Au", "relative_intensity": 0, "raman_active": false, "kinetic_energy": "Sr 56%, Zr 16%"}, {"frequency_cm-1": 97, "symmetry": "Ag", "relative_intensity": null, "raman_active": true, "kinetic_energy": "Sr 60%, O 40%"}, {"frequency_cm-1": 103, "symmetry": "Au", "relative_intensity": 10, "raman_active": false, "kinetic_energy": "Sr 73%"}, {"frequency_cm-1": 108, "symmetry": "Ag", "relative_intensity": null, "raman_active": true, "kinetic_energy": "Sr 71%, O 29%"}, {"frequency_cm-1": 111, "symmetry": "Au", "relative_intensity": 14, "raman_active": false, "kinetic_energy": "Zr 35%, O 30%, Hf 21%"}, {"frequency_cm-1": 119, "symmetry": "Ag", "relative_intensity": null, "raman_active": true, "kinetic_energy": "Sr 99%"}, {"frequency_cm-1": 121, "symmetry": "Au", "relative_intensity": 1, "raman_active": false, "kinetic_energy": "Sr 42%, Zr 28%, Hf 23%"}, {"frequency_cm-1": 127, "symmetry": "Au", "relative_intensity": 12, "raman_active": false, "kinetic_energy": "Sr 37%, Hf 33%, Zr 22%"}, {"frequency_cm-1": 130, "symmetry": "Ag", "relative_intensity": null, "raman_active": true, "kinetic_energy": "Sr 91%"}, {"frequency_cm-1": 133, "symmetry": "Ag", "relative_intensity": null, "raman_active": true, "kinetic_energy": "Sr 58%, O 42%"}, {"frequency_cm-1": 135, "symmetry": "Au", "relative_intensity": 22, "raman_active": false, "kinetic_energy": "Zr 34%, Sr 26%, Hf 22%"}, {"frequency_cm-1": 142, "symmetry": "Au", "relative_intensity": 27, "raman_active": false, "kinetic_energy": "Sr 43%, Zr 35%, O 21%"}, {"frequency_cm-1": 142, "symmetry": "Ag", "relative_intensity": null, "raman_active": true, "kinetic_energy": "O 93%"}, {"frequency_cm-1": 146, "symmetry": "Ag", "relative_intensity": null, "raman_active": true, "kinetic_energy": "O 53%, Sr 47%"}, {"frequency_cm-1": 149, "symmetry": "Au", "relative_intensity": 22, "raman_active": false, "kinetic_energy": "Sr 53%, O 27%"}, {"frequency_cm-1": 159, "symmetry": "Ag", "relative_intensity": null, "raman_active": true, "kinetic_energy": "Sr 88%"}, {"frequency_cm-1": 174, "symmetry": "Ag", "relative_intensity": null, "raman_active": true, "kinetic_energy": "Sr 64%, O 36%"}, {"frequency_cm-1": 189, "symmetry": "Au", "relative_intensity": 39, "raman_active": false, "kinetic_energy": "Zr 42%, O 39%"}, {"frequency_cm-1": 198, "symmetry": "Au", "relative_intensity": 63, "raman_active": false, "kinetic_energy": "O 58%, Hf 18%, Zr 17%"}, {"frequency_cm-1": 202, "symmetry": "Au", "relative_intensity": 24, "raman_active": false, "kinetic_energy": "O 70%, Zr 27%"}, {"frequency_cm-1": 203, "symmetry": "Au", "relative_intensity": 99, "raman_active": false, "kinetic_energy": "O 61%, Zr 18%, Hf 18%"}, {"frequency_cm-1": 209, "symmetry": "Au", "relative_intensity": 81, "raman_active": false, "kinetic_energy": "O 55%, Zr 39%"}, {"frequency_cm-1": 215, "symmetry": "Au", "relative_intensity": 49, "raman_active": false, "kinetic_energy": "O 72%, Zr 23%"}, {"frequency_cm-1": 236, "symmetry": "Au", "relative_intensity": 17, "raman_active": false, "kinetic_energy": "O 62%, Zr 27%"}, {"frequency_cm-1": 241, "symmetry": "Au", "relative_intensity": 31, "raman_active": false, "kinetic_energy": "O 59%, Zr 31%"}, {"frequency_cm-1": 246, "symmetry": "Au", "relative_intensity": 24, "raman_active": false, "kinetic_energy": "O 61%, Zr 31%"}, {"frequency_cm-1": 255, "symmetry": "Ag", "relative_intensity": null, "raman_active": true, "kinetic_energy": "O 97%"}, {"frequency_cm-1": 260, "symmetry": "Au", "relative_intensity": 13, "raman_active": false, "kinetic_energy": "O 70%, Zr 23%"}, {"frequency_cm-1": 264, "symmetry": "Au", "relative_intensity": 22, "raman_active": false, "kinetic_energy": "O 44%, Zr 39%"}, {"frequency_cm-1": 282, "symmetry": "Ag", "relative_intensity": null, "raman_active": true, "kinetic_energy": "O 100%"}, {"frequency_cm-1": 292, "symmetry": "Ag", "relative_intensity": null, "raman_active": true, "kinetic_energy": "O 97%"}, {"frequency_cm-1": 300, "symmetry": "Au", "relative_intensity": 8, "raman_active": false, "kinetic_energy": "Zr 45%, O 42%"}, {"frequency_cm-1": 310, "symmetry": "Au", "relative_intensity": 45, "raman_active": false, "kinetic_energy": "Zr 57%, O 34%"}, {"frequency_cm-1": 311, "symmetry": "Au", "relative_intensity": 60, "raman_active": false, "kinetic_energy": "Zr 56%, O 36%"}, {"frequency_cm-1": 317, "symmetry": "Ag", "relative_intensity": null, "raman_active": true, "kinetic_energy": "O 95%"}, {"frequency_cm-1": 321, "symmetry": "Au", "relative_intensity": 1, "raman_active": false, "kinetic_energy": "O 82%, Zr 17%"}, {"frequency_cm-1": 327, "symmetry": "Ag", "relative_intensity": null, "raman_active": true, "kinetic_energy": "O 99%"}, {"frequency_cm-1": 361, "symmetry": "Au", "relative_intensity": 3, "raman_active": false, "kinetic_energy": "Zr 47%, O 42%"}, {"frequency_cm-1": 380, "symmetry": "Au", "relative_intensity": 0, "raman_active": false, "kinetic_energy": "O 56%, Zr 37%"}, {"frequency_cm-1": 391, "symmetry": "Ag", "relative_intensity": null, "raman_active": true, "kinetic_energy": "O 99%"}, {"frequency_cm-1": 404, "symmetry": "Ag", "relative_intensity": null, "raman_active": true, "kinetic_energy": "O 100%"}, {"frequency_cm-1": 412, "symmetry": "Ag", "relative_intensity": null, "raman_active": true, "kinetic_energy": "O 100%"}, {"frequency_cm-1": 440, "symmetry": "Ag", "relative_intensity": null, "raman_active": true, "kinetic_energy": "O 100%"}, {"frequency_cm-1": 456, "symmetry": "Au", "relative_intensity": 3, "raman_active": false, "kinetic_energy": "O 70%, Zr 26%"}, {"frequency_cm-1": 474, "symmetry": "Au", "relative_intensity": 2, "raman_active": false, "kinetic_energy": "O 96%", "motion": "stretches Zr–O"}, {"frequency_cm-1": 481, "symmetry": "Au", "relative_intensity": 10, "raman_active": false, "kinetic_energy": "O 98%", "motion": "stretches Zr–O"}, {"frequency_cm-1": 497, "symmetry": "Au", "relative_intensity": 9, "raman_active": false, "kinetic_energy": "O 99%", "motion": "stretches Zr–O"}, {"frequency_cm-1": 499, "symmetry": "Au", "relative_intensity": 96, "raman_active": false, "kinetic_energy": "O 99%", "motion": "stretches Zr–O and Hf–O"}, {"frequency_cm-1": 505, "symmetry": "Au", "relative_intensity": 100, "raman_active": false, "kinetic_energy": "O 99%", "motion": "stretches Zr–O"}, {"frequency_cm-1": 516, "symmetry": "Au", "relative_intensity": 83, "raman_active": false, "kinetic_energy": "O 99%", "motion": "stretches Zr–O and Hf–O"}, {"frequency_cm-1": 547, "symmetry": "Ag", "relative_intensity": null, "raman_active": true, "kinetic_energy": "O 100%", "motion": "stretches Zr–O"}, {"frequency_cm-1": 552, "symmetry": "Ag", "relative_intensity": null, "raman_active": true, "kinetic_energy": "O 100%", "motion": "stretches Zr–O"}, {"frequency_cm-1": 562, "symmetry": "Ag", "relative_intensity": null, "raman_active": true, "kinetic_energy": "O 100%", "motion": "stretches Zr–O and Hf–O"}, {"frequency_cm-1": 726, "symmetry": "Ag", "relative_intensity": null, "raman_active": true, "kinetic_energy": "O 99%", "motion": "stretches Zr–O"}, {"frequency_cm-1": 767, "symmetry": "Ag", "relative_intensity": null, "raman_active": true, "kinetic_energy": "O 100%", "motion": "stretches Zr–O"}, {"frequency_cm-1": 794, "symmetry": "Ag", "relative_intensity": null, "raman_active": true, "kinetic_energy": "O 100%", "motion": "stretches Zr–O"}]}, "structure": {"cell": {"a": 5.787, "b": 5.829, "c": 8.198, "alpha": 89.99, "beta": 89.99, "gamma": 90}, "sites": [["Sr", "2i", 0.0065, 0.5296, 0.7507], ["Sr", "2i", 0.4936, 0.0294, 0.7507], ["Hf", "1a", 0, 0, 0], ["Zr", "1b", 0, 0, 0.5], ["Zr", "1e", 0.5, 0.5, 0], ["Zr", "1h", 0.5, 0.5, 0.5], ["O", "2i", 0.0727, 0.0174, 0.2489], ["O", "2i", 0.2135, 0.2862, 0.5385], ["O", "2i", 0.2158, 0.2821, 0.9617], ["O", "2i", 0.2821, 0.784, 0.9615], ["O", "2i", 0.2864, 0.7863, 0.5389], ["O", "2i", 0.4265, 0.5181, 0.2498]], "relaxed_in": "r²SCAN", "starting_structure": "a guess, made by putting other elements into another crystal's structure, and relaxing or resizing it with learned potentials"}, "ground_state": {"method": "r²SCAN", "program": "dft", "energy_above_hull_meV_per_atom": 0, "magnetic_order": "none"}, "notes_on_the_results": {"notes": ["The second strongest line, at 203 cm⁻¹, is 99% as strong as the strongest, so a small error could make them change places.", "The Born charges, as means over directions and each element's atoms, are 2.47 for Sr, 5.73 for Hf, 5.82 for Zr and −2.76 for O. A line's dipole needn't follow from the mean Born charges, since their principal values run from −4.57 to −1.77 for O."]}, "run_times": {"this_property": ["r²SCAN DFPT Γ-point phonons, permittivity and Born charges with their ground state (20 atoms, 36 k-points, further k-points of its own for the field's response): 88 s on 16 vCPUs (Intel Xeon)."]}}